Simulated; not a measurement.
{"reaction": "Co(acac)2 + CH3OH → Co(CH3O)(acac) + Hacac", "what": "Protolysis in the gas: the CH3O of CH3OH takes the place of acac on Co, and that leaves with its H.", "abbreviations": {"Hacac": "acetylacetone (enol), C5H8O2", "acac": "acetylacetonate, C5H7O2"}, "about": "One reaction of two uncharged molecules in the gas. The first is a precursor for atomic layer or chemical vapour deposition, a fragment of one or the product of its earlier exchanges, and the other a co-reactant, etchant, by-product or radical that it may meet. Such reactions run where doses overlap, and are only analogues of those on a surface. The reaction was listed by rule, so the same pair may react faster in another way, and its molecules may never have been made. Each is taken as a monomer, though some, such as BH3 and many of Al's, dimerise. Formulas show which atoms are joined, and no multiple bonds.", "method": {"program": "PySCF 2.15.1, in Gaussian basis sets with density fitting. Elements beyond Kr have scalar-relativistic core potentials, and lighter ones no relativity.", "search": "The learned potential OrbMol-v2 searched each molecule's shapes, conformers and spins. It sought the path from random guesses with the bonds half made, and by drawing the free molecules together, and followed each saddle down on both sides. Isomers of one complex are taken to interconvert freely.", "structures": "The lowest few forms of each molecule and the lowest path's saddles were relaxed in ωB97X-D3(BJ), in def2-TZVP with def2-SVP on C and H. So were that path's intermediates, and the reactants' complex and the deepest one where the potential binds them by over 34 kJ/mol, in one whole spin. That functional also gave the harmonic vibrations (by finite differences), the dipoles, the Mayer bond orders and the Hirshfeld charges, whose free atoms are spherical, spin-restricted Hartree–Fock ones.", "energies": "Single points on those structures in def2-TZVPD, with no counterpoise correction. ωB97M-V is the main method, and each molecule has the spin that is lowest in it. Open shells are unrestricted, and so is a singlet saddle, pair's complex or molecule with a partly filled d shell, where ωB97X-D3(BJ) finds that lower. Those states were tested for stability only in that functional, from which the others start. The d⁰ molecules of Cr, Ru and Os were tested too, unless a doubt says otherwise, but are taken as open shells only where all four functionals prefer that by 8 kJ/mol or more, since exact exchange favours it. Other singlet molecules are restricted and untested. r²SCAN has no exact exchange, and usually puts barriers too low. Spin–orbit coupling is left out, but for the levels of free O, OH and halogen atoms, which are from separate first-order PBE0 runs in our DFT code.", "thermal_terms": "Ideal gases at 1 bar, of rigid rotors with unscaled harmonic vibrations, each in one conformer. The entropy of modes under about 100 cm⁻¹ is damped by Grimme's formula. All the methods share these terms.", "rates": "Transition-state theory from the free reactants over each saddle, with Eckart's tunnelling. That is in series with their meeting, as hard spheres 5 Å across, and with the products' parting, by detailed balance with such a meeting (or for a single product, with its falling apart at kT/h). They're forward rates, in the limit of high pressure, with any complex in a steady state. An error of 10 kJ/mol changes one eightfold at 300 °C. The shared entropies' error can be tenfold too, and isn't in the spread."}, "known_errors": ["Against measurements on small molecules, ωB97M-V missed three of our five marks. Its reaction enthalpies are off by 7 kJ/mol on average (8%) in 27 cases with no transition metal, which passed, and by 20 (24%) in 14 with one, which missed. Its 16 rates of abstraction are off threefold on average, which passed. Its 12 other rates are off twentyfold, and their changes between like cases by 106%, which missed. The worst are its only two of transition metals: Ti(NMe2)4 with NH3 is ten million times too slow, for no known reason, and Fe(CO)4 with H2, which changes spin, 20,000 times too fast. Its 20 activation energies are off by 7 kJ/mol (42%), which missed. In that order CCSD(T), which lacks that Ti case, is off by 6%, 16%, elevenfold, eightfold and 21%. Four more cases have no calculated rate. Nearly all the rates are of silanes and germanes, and none is of Mo, W, Ru, Rh or Ir, nor of an exchange between centres, a silylation, an addition to an oxo or a transfer of O.", "In 47 random cases with a rate, most of them small, a separate search from other random starts gave one over ten times higher in 1 (2%), by 300,000 times, and over ten times lower in 2.", "DFT refines only the potential's lowest saddle for a stage, unless that fails. "], "molecules": {"Co(acac)2": {"spin": "quartet", "reacting_bonds": ["Co–O 1.95 Å, order 0.48; summed over that group's 2 donor atoms, 0.97"], "charges_e": ["Co +0.43"], "dipole_D": 0.01, "symmetry_number": 4}, "CH3OH": {"spin": "singlet", "reacting_bonds": ["H–O 0.96 Å, order 0.98"], "dipole_D": 1.78, "symmetry_number": 1}, "Co(CH3O)(acac)": {"spin": "quartet", "reacting_bonds": ["Co–O 1.77 Å, order 0.92"], "charges_e": ["Co +0.46"], "dipole_D": 3.92, "symmetry_number": 1}, "Hacac": {"spin": "singlet", "reacting_bonds": ["H–O 1.01 Å, order 0.86"], "dipole_D": 3.23, "symmetry_number": 1}}, "reaction_enthalpy_at_298_K_kJ_mol": {"ωB97M-V": 122.2, "PW6B95-D3(BJ)": 120.6, "PBE0-D3(BJ)": 116.9, "r²SCAN-D4": 109.1, "range": "13.1 kJ/mol, 11% of their mean size", "signs": "agree"}, "of_which_zero_point_kJ_mol": -0.4, "reaction_entropy_at_298_K_J_mol_K": 44.2, "ωB97M-V_reaction_free_energy_at_1_bar_kJ_mol": {"100 °C": 105.7, "200 °C": 101.5, "300 °C": 97.3, "400 °C": 93.2}, "paths": [{"whole_spin": "quartet", "tries": 72, "path": "The lowest found. A lower one may exist.", "stages": [{"no_barrier": "On the potential the free products can fall together into the reactants' complex with no barrier. ωB97X-D3(BJ) single points at 19 places on that approach, from -62 to -151 kJ/mol over those molecules in their lowest spins, show none over 4 kJ/mol, though one between two of them wouldn't show, and that functional and basis tend to bind more than ωB97M-V does."}], "lowest_complexes_found": [{"what": "the reactants' complex", "enthalpy_over_the_free_reactants_at_298_K_kJ_mol": {"ωB97M-V": -33.8, "PW6B95-D3(BJ)": -29.2, "PBE0-D3(BJ)": -26.3, "r²SCAN-D4": -30.7, "range": "7.5 kJ/mol, 25% of their mean size", "signs": "agree"}, "entropy_at_298_K_J_mol_K": -144.5, "parting": ["Co–O 1.99 Å, order 0.46; summed over that group's 2 donor atoms, 0.88", "H–O 0.97 Å, order 0.94"], "forming": ["Co–O 2.42 Å, order 0.17", "H–O 1.97 Å, order 0.04"], "charge_on_the_first_reactants_atoms_e": -0.06, "spin_on_them": 2.98}]}], "rates": {"no_saddle": "The methods enter only by the reaction's free energy, so their agreement says nothing of the rate's error.", "°C": [100, 200, 300, 400], "log10_rate_constant_cm3_per_molecule_and_s": {"ωB97M-V": [-24.4, -20.7, -18.3, -16.7], "PW6B95-D3(BJ)": [-24.1, -20.5, -18.2, -16.5], "PBE0-D3(BJ)": [-23.6, -20.1, -17.9, -16.3], "r²SCAN-D4": [-22.5, -19.3, -17.1, -15.7], "range": [1.9, 1.4, 1.2, 1.0]}, "ωB97M-V_log10_chance_per_collision": [-15.0, -11.4, -9.1, -7.4], "ωB97M-V_limited_at_300_°C_by": "the products' parting, so this is only a ceiling, and the need to line up can make the real rate far lower"}, "run_times": ["search over shapes, conformers and spins, with the learned potential OrbMol-v2 (29 atoms): 114 s on 16 vCPUs (Intel Xeon).", "ωB97X-D3(BJ) relaxations and vibrations, and single points in four functionals, in PySCF (29 atoms): 11,269 s on 16 vCPUs (Intel Xeon).", "search over shapes, conformers and spins, with the learned potential OrbMol-v2, 3 runs (6 to 20 atoms): 12 to 133 s each on 4 vCPUs (AMD EPYC).", "ωB97X-D3(BJ) relaxations and vibrations, and single points in four functionals, in PySCF (6 atoms): 31 s on 4 vCPUs (AMD EPYC).", "ωB97X-D3(BJ) relaxations and vibrations, and single points in four functionals, in PySCF, 2 runs (15 to 20 atoms): 399 to 11,933 s each on 8 vCPUs (AMD EPYC, Intel Xeon).", "search for a reaction's path, with the learned potential OrbMol-v2 (35 atoms): 1,589 s on 16 vCPUs (AMD EPYC).", "ωB97X-D3(BJ) single points along a path, in PySCF (35 atoms): 10,965 s on 32 vCPUs (AMD EPYC).", "ωB97X-D3(BJ) relaxation of a complex, its vibrations, and single points in four functionals, in PySCF (35 atoms): 10,213 s on 32 vCPUs (AMD EPYC)."]}